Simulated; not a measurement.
{"reaction": "ScBr3 + CH3OH → Sc(CH3O)Br2 + HBr", "what": "Protolysis in the gas: the CH3O of CH3OH takes the place of Br on Sc, and that leaves with its H.", "about": "One reaction of two uncharged molecules in the gas. The first is a precursor for atomic layer or chemical vapour deposition, a fragment of one or the product of its earlier exchanges, and the other a co-reactant, etchant, by-product or radical that it may meet. Such reactions run where doses overlap, and are only analogues of those on a surface. The reaction was listed by rule, so the same pair may react faster in another way, and its molecules may never have been made. Each is taken as a monomer, though some, such as BH3 and many of Al's, dimerise. Formulas show which atoms are joined, and no multiple bonds.", "method": {"program": "PySCF 2.15.1, in Gaussian basis sets with density fitting. Elements beyond Kr have scalar-relativistic core potentials, and lighter ones no relativity.", "search": "The learned potential OrbMol-v2 searched each molecule's shapes, conformers and spins. It sought the path from random guesses with the bonds half made, and by drawing the free molecules together, and followed each saddle down on both sides. Isomers of one complex are taken to interconvert freely.", "structures": "The lowest few forms of each molecule and the lowest path's saddles were relaxed in ωB97X-D3(BJ), in def2-TZVP with def2-SVP on C and H. So were that path's intermediates, and the reactants' complex and the deepest one where the potential binds them by over 34 kJ/mol, in one whole spin. That functional also gave the harmonic vibrations (by finite differences), the dipoles, the Mayer bond orders and the Hirshfeld charges, whose free atoms are spherical, spin-restricted Hartree–Fock ones.", "energies": "Single points on those structures in def2-TZVPD, with no counterpoise correction. ωB97M-V is the main method, and each molecule has the spin that is lowest in it. Open shells are unrestricted, and so is a singlet saddle, pair's complex or molecule with a partly filled d shell, where ωB97X-D3(BJ) finds that lower. Those states were tested for stability only in that functional, from which the others start. The d⁰ molecules of Cr, Ru and Os were tested too, unless a doubt says otherwise, but are taken as open shells only where all four functionals prefer that by 8 kJ/mol or more, since exact exchange favours it. Other singlet molecules are restricted and untested. r²SCAN has no exact exchange, and usually puts barriers too low. Spin–orbit coupling is left out, but for the levels of free O, OH and halogen atoms, which are from separate first-order PBE0 runs in our DFT code.", "CCSD(T)": "On restricted Hartree–Fock orbitals with a frozen core, in def2-TZVPP, plus MP2's change on going to def2-QZVPP. It isn't extrapolated to a complete basis. Transition metals' outer s and p shells, and the d shells of Ga to Br and In to I, are correlated in these valence bases with no counterpoise correction, which overbinds their saddles and complexes (by up to 26 kJ/mol, or 39%, in a few tests in MP2).", "thermal_terms": "Ideal gases at 1 bar, of rigid rotors with unscaled harmonic vibrations, each in one conformer. The entropy of modes under about 100 cm⁻¹ is damped by Grimme's formula. All the methods share these terms.", "rates": "Transition-state theory from the free reactants over each saddle, with Eckart's tunnelling. That is in series with their meeting, as hard spheres 5 Å across, and with the products' parting, by detailed balance with such a meeting (or for a single product, with its falling apart at kT/h). They're forward rates, in the limit of high pressure, with any complex in a steady state. An error of 10 kJ/mol changes one eightfold at 300 °C. The shared entropies' error can be tenfold too, and isn't in the spread."}, "known_errors": ["Against measurements on small molecules, ωB97M-V missed three of our five marks. Its reaction enthalpies are off by 7 kJ/mol on average (8%) in 27 cases with no transition metal, which passed, and by 20 (24%) in 14 with one, which missed. Its 16 rates of abstraction are off threefold on average, which passed. Its 12 other rates are off twentyfold, and their changes between like cases by 106%, which missed. The worst are its only two of transition metals: Ti(NMe2)4 with NH3 is ten million times too slow, for no known reason, and Fe(CO)4 with H2, which changes spin, 20,000 times too fast. Its 20 activation energies are off by 7 kJ/mol (42%), which missed. In that order CCSD(T), which lacks that Ti case, is off by 6%, 16%, elevenfold, eightfold and 21%. Four more cases have no calculated rate. Nearly all the rates are of silanes and germanes, and none is of Mo, W, Ru, Rh or Ir, nor of an exchange between centres, a silylation, an addition to an oxo or a transfer of O.", "In 47 random cases with a rate, most of them small, a separate search from other random starts gave one over ten times higher in 1 (2%), by 300,000 times, and over ten times lower in 2.", "DFT refines only the potential's lowest saddle for a stage, unless that fails. "], "molecules": {"ScBr3": {"spin": "singlet", "reacting_bonds": ["Sc–Br 2.41 Å, order 1.12"], "charges_e": ["Sc +0.59"], "dipole_D": 0.01, "symmetry_number": 6}, "CH3OH": {"spin": "singlet", "reacting_bonds": ["H–O 0.96 Å, order 0.98"], "dipole_D": 1.78, "symmetry_number": 1}, "Sc(CH3O)Br2": {"spin": "singlet", "reacting_bonds": ["Sc–O 1.81 Å, order 1.05"], "charges_e": ["Sc +0.68"], "dipole_D": 3.71, "symmetry_number": 2}, "HBr": {"spin": "singlet", "reacting_bonds": ["H–Br 1.42 Å, order 0.99"], "dipole_D": 0.95, "symmetry_number": 1}}, "reaction_enthalpy_at_298_K_kJ_mol": {"ωB97M-V": 5.2, "PW6B95-D3(BJ)": 9.5, "PBE0-D3(BJ)": 12.0, "r²SCAN-D4": 8.3, "CCSD(T)": 7.5, "range": "6.8 kJ/mol, 80% of their mean size", "signs": "agree"}, "of_which_zero_point_kJ_mol": -11.7, "reaction_entropy_at_298_K_J_mol_K": -2.3, "ωB97M-V_reaction_free_energy_at_1_bar_kJ_mol": {"100 °C": 6.4, "200 °C": 6.9, "300 °C": 7.4, "400 °C": 7.8}, "paths": [{"whole_spin": "singlet", "tries": 64, "path": "The lowest found. A lower one may exist.", "stages": [{"no_barrier": "On the potential the free products can fall together into the reactants' complex with no barrier. ωB97X-D3(BJ) single points at 22 places on that approach, from +1 to -181 kJ/mol over those molecules in their lowest spins, show none over 4 kJ/mol, though one between two of them wouldn't show, and that functional and basis tend to bind more than ωB97M-V does."}], "lowest_complexes_found": [{"what": "the reactants' complex", "enthalpy_over_the_free_reactants_at_298_K_kJ_mol": {"ωB97M-V": -140.9, "PW6B95-D3(BJ)": -134.0, "PBE0-D3(BJ)": -135.9, "r²SCAN-D4": -137.6, "range": "6.9 kJ/mol, 5% of their mean size", "signs": "agree"}, "entropy_at_298_K_J_mol_K": -138.5, "parting": ["Sc–Br 2.44 Å, order 1.03", "H–O 0.97 Å, order 0.94"], "forming": ["Sc–O 2.13 Å, order 0.35", "H–Br 3.25 Å, order 0.00"], "charge_on_the_first_reactants_atoms_e": -0.31}]}], "rates": {"no_saddle": "The methods enter only by the reaction's free energy, so their agreement says nothing of the rate's error.", "°C": [100, 200, 300, 400], "log10_rate_constant_cm3_per_molecule_and_s": {"ωB97M-V": [-10.5, -10.3, -10.2, -10.1], "PW6B95-D3(BJ)": [-11.1, -10.8, -10.5, -10.4], "PBE0-D3(BJ)": [-11.4, -11.0, -10.8, -10.6], "r²SCAN-D4": [-10.9, -10.6, -10.4, -10.3], "CCSD(T)": [-10.8, -10.5, -10.4, -10.2], "range": [0.9, 0.7, 0.6, 0.5]}, "ωB97M-V_log10_chance_per_collision": [-1.1, -1.0, -0.9, -0.8], "ωB97M-V_limited_at_300_°C_by": "the products' parting, so this is only a ceiling, and the need to line up can make the real rate far lower"}, "doubts": ["Some of these results are doubtful; see the notes after them."], "notes_on_the_results": {"doubts": ["At 100 °C and 1 bar a complex's free energy in ωB97M-V is 88 kJ/mol under both the free reactants' and the products'. So once collisions have cooled it the pair can be held there, and the products may come far more slowly than this rate, which counts only free reactants."]}, "run_times": ["search over shapes, conformers and spins, with the learned potential OrbMol-v2, 4 runs (2 to 8 atoms): 12 to 18 s each on 4 vCPUs (AMD EPYC, Intel Xeon).", "ωB97X-D3(BJ) relaxations and vibrations, and single points in four functionals, in PySCF, 2 runs (4 to 8 atoms): 132 to 217 s each on 8 vCPUs (AMD EPYC).", "ωB97X-D3(BJ) relaxations and vibrations, and single points in four functionals, in PySCF, 2 runs (2 to 6 atoms): 10 to 31 s each on 4 vCPUs (AMD EPYC).", "search for a reaction's path, with the learned potential OrbMol-v2 (10 atoms): 144 s on 16 vCPUs (AMD EPYC).", "ωB97X-D3(BJ) single points along a path, in PySCF (10 atoms): 378 s on 8 vCPUs (AMD EPYC).", "ωB97X-D3(BJ) relaxation of a complex, its vibrations, and single points in four functionals, in PySCF (10 atoms): 826 s on 8 vCPUs (AMD EPYC).", "CCSD(T) in a triple-zeta basis, and MP2 in that and a quadruple-zeta one, in PySCF (4 atoms): 346 s on 8 vCPUs (AMD EPYC).", "CCSD(T) in a triple-zeta basis, and MP2 in that and a quadruple-zeta one, in PySCF, 2 runs (2 to 6 atoms): 6 to 21 s each on 4 vCPUs (AMD EPYC).", "CCSD(T) in a triple-zeta basis, and MP2 in that and a quadruple-zeta one, in PySCF (8 atoms): 676 s on 16 vCPUs (AMD EPYC)."]}